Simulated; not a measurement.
{"series": "Thermal ALD from Rh(CH2CHCH2)3 and H2O", "what_changes": "the film or its face", "about": "These values are gathered from the members' own records, and the series may have further members that aren't given here. A pair of members is compared in the methods that have both. The methods disagree on it if two put it in opposite orders, each by more than any stated margin, and it's otherwise too close to tell if one is within that margin. Signs are counted likewise. A percentage is null where the mean size is within the margin. Agreement between methods doesn't show that they're right.", "quantities": [{"quantity": "the lowest temperature at which the film grows, limited or not, in K", "methods_and_checks": ["Our own mean-field simulations of thermal ALD on one face of the film, every 25 °C from 50 to 650 °C, with rate constants from plane-wave DFT: rev-vdW-DF2's structures and vibrations, and each functional's single points. Doses are 10 Pa of the precursor for 2 s and 100 Pa of each co-reactant for 10 s. optB88-vdW is close kin to rev-vdW-DF2, and RPBE has no dispersion, which can give a molecule a false barrier to landing. The model has only the film's own surface and buries free carbon only where a quantity says so, so it can miss the decomposition that ends a real window. It assumes that by-products never return, so that an uphill cycle can run, that a dose of Si or B limits itself, and that just one layer of a compound film can react in a cycle, and mixes freely. It also assumes that H and a co-reactant's own species don't crowd the precursor's, though in DFT's layers they do. Many windows rest on that, so a note gives rev-vdW-DF2's value with shared crowding where it differs. Each cycle has its own list of steps, whose choice can change a carbon-bearing precursor's growth hundreds of times, and decide whether there is any. A full layer can jam, since a step's products need their whole size in it, which can give a false lack of growth. Growth can be very sensitive to those sizes: making one residue 7% smaller cut one cycle's a hundredfold, and giving fragments that differ only in H their own sizes, in place of one, moved some onsets by over 200 K, in several functionals alike. Growth counts as the film's where it's near its composition, the precursor doesn't go on depositing with its residues, and no one foreign solid stays favoured, with over one atom a nm² of its foreign elements on the face, through all the doses (in unlimited growth, the precursor's) of the last cycle, or of most of the last ones where they swing. One usually is after some dose, so a real film may be impure. Growth doesn't count as self-limited where a longer dose of the precursor, or of a co-reactant with Al or Zn, was found to raise the deposit steeply, to several layers. All four functionals put every checked deposition from a halide, a carbonyl or RuO4 too far uphill, by about half of its enthalpy's mean size, so a lack of growth, or etching, may be false even where they agree. This model missed our pass mark against published processes (70% of each outcome right, and temperatures within 50 K, better than guessing their median and 75% in order). So did an earlier version, whose cases guided its changes. It ran at its own doses, on flat faces, and is fitted to no case, but wasn't built blind to any. Growth counted, self-limited or not, at any temperature that the paper tried, unless one foreign solid stayed favoured. The figures are rev-vdW-DF2's. Its new cases are too few for a pass. Of 6 processes that grew the metal, it grew it in 3, but all of those are just old cases with one more dose. In 6 that grew an oxide or a nitride, it grew no metal, but nothing else either. For 7 precursors, its temperatures of decomposition were a mean 219 K from the published ones (42% of the absolute temperature; +162 K with its sign), or 120 K (23%; +40 K) if their carbon can become graphite, against 85 K for guessing their median. Many of the published ones are only upper bounds, and one is disputed. On the old cases, which are no test of the changes, it grew the metal in 19 of the 24 that did (RPBE in 4, and rev-vdW-DF2 in 2 if every adsorbate crowds every other), and wrongly in 3 of the 11 that didn't. It was off by 78 K (16%; +58 K) in 18 lowest reported temperatures of growth, against 47 K for guessing, and by 267 K (50%; +255 K) in 8 of decomposition, or 126 K (24%; +37 K) with graphite, against 86 K. Temperatures outside 50 to 650 °C count as those ends, and without graphite 9 of the 15 precursors didn't decompose below 650 °C. Most of the processes that grew the metal burn the ligands of Ru, Rh or Ir, and none confirms the model's growth from a chloride, or of a silicide or an aluminide. The model also missed our pass mark on published processes for Co, Cu, Ni, Pt, W and four nitrides, with no silicide or aluminide among them. They were listed beforehand, but the model was then changed after runs on closely related cycles, and a few weren't calculated. In rev-vdW-DF2 it grew the metal in 13 of 15 that did (7 if every adsorbate crowds every other, and 4 in RPBE), though two of those were only a Cu precursor's own decomposition. The count stayed at 13 until more of nitrogen's steps were added, which made it 14, but that came after these results had been seen, so the gain is no test. It grew the metal in just 2 of 12 more that had been set aside as poorer tests. It grew a conducting nitride in 2 of 10 that did, and only from 450 °C. Of 28 that gave an oxide, another nitride or nothing, it wrongly grew the conductor in 11 (4 with that crowding), and nothing in 14. With O₂ or O₃ as the only co-reactant, all 12 processes of Co, Cu, Ni and W really gave oxides, but it gave the metal in 7. It was off by a mean 122 K (23% of the absolute temperature; +89 K with its sign) in 11 lowest reported temperatures of growth, most of all on the nitrides, against 79 K for guessing their median. In 11 temperatures of decomposition, many only bounds and none on Cu or Ni, it was off by 264 K (51%; +264 K), or 135 K (26%; +84 K) with graphite, against 66 K. Those figures count as 650 °C the 2 that didn't grow below that, and the 7 that didn't decompose (1 with graphite)."], "members": [{"member": "Rh(100)", "note": "With shared crowding, none. The cycles already deposit from 473 K in rev-vdW-DF2 (solid C), 523 K in r²SCAN+rVV10 (solid C), 473 K in optB88-vdW (solid C) and 548 K in RPBE (solid C), and only the favouring of that solid keeps this from counting. How much of it would form wasn't calculated. At 325 °C rev-vdW-DF2 favours solid C after Rh(CH2CHCH2)3, by 0.73 eV an atom. The model keeps such atoms on top, for another dose to remove, so a real film may be less pure, or that solid. As the precursor lands, a ligand already lets go of much of its hold on the metal, so its binding includes that, and its first barriers aren't those of the whole molecule. Whether a search finds such a form is partly chance, and can make similar precursors' binding differ by over 2 eV. The precursor's carbon has no sink in the model's main runs, so any that stays shuts the face, and limits the growth by assumption. A lack of deposition by the precursor alone, or a window's upper end, is therefore no sign that it's stable. In the other limit, if its carbon can also become graphite with no barrier, which may be too easy, the precursor alone first goes on depositing at 200 °C in rev-vdW-DF2. Only bare C atoms and chains become graphite, so any other fragments can jam the face, and delay that by over 100 K. Near or below the simulated amounts of C* and O*, DFT's layers rebuild the face or react, so their saturation is unsure, and a real face may go on reacting.", "rev-vdW-DF2": 498.0, "r²SCAN+rVV10": 548.0, "optB88-vdW": 498.0, "RPBE": 573.0}, {"member": "Rh(111)", "note": "With shared crowding, none. The cycles already deposit from 523 K in rev-vdW-DF2 (solid C), 548 K in r²SCAN+rVV10 (solid C), 523 K in optB88-vdW (solid C) and 723 K in RPBE (solid C), and only the favouring of that solid keeps this from counting. How much of it would form wasn't calculated. At 350 °C rev-vdW-DF2 favours solid C after Rh(CH2CHCH2)3, by 1.14 eV an atom. The model keeps such atoms on top, for another dose to remove, so a real film may be less pure, or that solid. As the precursor lands, a ligand already lets go of much of its hold on the metal, so its binding includes that, and its first barriers aren't those of the whole molecule. Whether a search finds such a form is partly chance, and can make similar precursors' binding differ by over 2 eV. The precursor's carbon has no sink in the model's main runs, so any that stays shuts the face, and limits the growth by assumption. A lack of deposition by the precursor alone, or a window's upper end, is therefore no sign that it's stable. In the other limit, if its carbon can also become graphite with no barrier, which may be too easy, the precursor alone first goes on depositing at 175 °C in rev-vdW-DF2. Only bare C atoms and chains become graphite, so any other fragments can jam the face, and delay that by over 100 K. Growth counts as self-limited at 625 to 650 °C in RPBE, though it's unlimited at a lower temperature. Only thresholds tell the two apart, so it may still rise in step with the dose.", "rev-vdW-DF2": 573.0, "r²SCAN+rVV10": 598.0, "optB88-vdW": 548.0, "RPBE": 898.0}, {"member": "Rh(211)", "note": "With shared crowding, none. At 325 °C rev-vdW-DF2 favours solid C after Rh(CH2CHCH2)3, by 1.10 eV an atom. The model keeps such atoms on top, for another dose to remove, so a real film may be less pure, or that solid. In the model all sites are alike, and each fragment and top has the best place that was found, so on this face every site can act as the step's edge, and the terraces have no paths of their own. As the precursor lands, a ligand already lets go of much of its hold on the metal, so its binding includes that, and its first barriers aren't those of the whole molecule. Whether a search finds such a form is partly chance, and can make similar precursors' binding differ by over 2 eV. The precursor's carbon has no sink in the model's main runs, so any that stays shuts the face, and limits the growth by assumption. A lack of deposition by the precursor alone, or a window's upper end, is therefore no sign that it's stable. In the other limit, if its carbon can also become graphite with no barrier, which may be too easy, the precursor alone first goes on depositing at 225 °C in rev-vdW-DF2. Only bare C atoms and chains become graphite, so any other fragments can jam the face, and delay that by over 100 K. At 250 °C in RPBE the cycles don't settle, but swing, and their mean is given. Such swings need the model's uniform layer, and may not be real.", "rev-vdW-DF2": 498.0, "r²SCAN+rVV10": 498.0, "optB88-vdW": 523.0, "RPBE": 523.0}], "agreement": {"margin": 25.0, "all methods but RPBE": {"on_each_member's_sign": {"agree": 3, "disagree": 0}, "on_each_pair's_order": {"agree": 1, "disagree": 0, "too_close_to_tell": 2}}, "all methods": {"on_each_member's_sign": {"agree": 3, "disagree": 0}, "on_each_pair's_order": {"agree": 1, "disagree": 0, "too_close_to_tell": 2}}, "r²SCAN+rVV10 against rev-vdW-DF2": {"on_each_member's_sign": {"agree": 3, "disagree": 0}, "on_each_pair's_order": {"agree": 2, "disagree": 0, "too_close_to_tell": 1}, "mean_difference": 25.0, "mean_absolute_difference_as_percent_of_the_mean_size": 4.8, "mean_absolute_difference_in_changes_between_members_as_percent_of_their_mean_size": 66.7}, "optB88-vdW against rev-vdW-DF2": {"on_each_member's_sign": {"agree": 3, "disagree": 0}, "on_each_pair's_order": {"agree": 1, "disagree": 0, "too_close_to_tell": 2}, "mean_difference": 0.0, "mean_absolute_difference_as_percent_of_the_mean_size": 3.2, "mean_absolute_difference_in_changes_between_members_as_percent_of_their_mean_size": 66.7}, "RPBE against rev-vdW-DF2": {"on_each_member's_sign": {"agree": 3, "disagree": 0}, "on_each_pair's_order": {"agree": 2, "disagree": 0, "too_close_to_tell": 1}, "mean_difference": 142.0, "mean_absolute_difference_as_percent_of_the_mean_size": 27.1, "mean_absolute_difference_in_changes_between_members_as_percent_of_their_mean_size": 400.0}}}, {"quantity": "the lowest temperature at which one dose of the precursor by itself leaves a C atom a nm² in broken ligands, in K", "methods_and_checks": ["Our own mean-field simulations of thermal ALD on one face of the film, every 25 °C from 50 to 650 °C, with rate constants from plane-wave DFT: rev-vdW-DF2's structures and vibrations, and each functional's single points. Doses are 10 Pa of the precursor for 2 s and 100 Pa of each co-reactant for 10 s. optB88-vdW is close kin to rev-vdW-DF2, and RPBE has no dispersion, which can give a molecule a false barrier to landing. The model has only the film's own surface and buries free carbon only where a quantity says so, so it can miss the decomposition that ends a real window. It assumes that by-products never return, so that an uphill cycle can run, that a dose of Si or B limits itself, and that just one layer of a compound film can react in a cycle, and mixes freely. It also assumes that H and a co-reactant's own species don't crowd the precursor's, though in DFT's layers they do. Many windows rest on that, so a note gives rev-vdW-DF2's value with shared crowding where it differs. Each cycle has its own list of steps, whose choice can change a carbon-bearing precursor's growth hundreds of times, and decide whether there is any. A full layer can jam, since a step's products need their whole size in it, which can give a false lack of growth. Growth can be very sensitive to those sizes: making one residue 7% smaller cut one cycle's a hundredfold, and giving fragments that differ only in H their own sizes, in place of one, moved some onsets by over 200 K, in several functionals alike. Growth counts as the film's where it's near its composition, the precursor doesn't go on depositing with its residues, and no one foreign solid stays favoured, with over one atom a nm² of its foreign elements on the face, through all the doses (in unlimited growth, the precursor's) of the last cycle, or of most of the last ones where they swing. One usually is after some dose, so a real film may be impure. Growth doesn't count as self-limited where a longer dose of the precursor, or of a co-reactant with Al or Zn, was found to raise the deposit steeply, to several layers. All four functionals put every checked deposition from a halide, a carbonyl or RuO4 too far uphill, by about half of its enthalpy's mean size, so a lack of growth, or etching, may be false even where they agree. This model missed our pass mark against published processes (70% of each outcome right, and temperatures within 50 K, better than guessing their median and 75% in order). So did an earlier version, whose cases guided its changes. It ran at its own doses, on flat faces, and is fitted to no case, but wasn't built blind to any. Growth counted, self-limited or not, at any temperature that the paper tried, unless one foreign solid stayed favoured. The figures are rev-vdW-DF2's. Its new cases are too few for a pass. Of 6 processes that grew the metal, it grew it in 3, but all of those are just old cases with one more dose. In 6 that grew an oxide or a nitride, it grew no metal, but nothing else either. For 7 precursors, its temperatures of decomposition were a mean 219 K from the published ones (42% of the absolute temperature; +162 K with its sign), or 120 K (23%; +40 K) if their carbon can become graphite, against 85 K for guessing their median. Many of the published ones are only upper bounds, and one is disputed. On the old cases, which are no test of the changes, it grew the metal in 19 of the 24 that did (RPBE in 4, and rev-vdW-DF2 in 2 if every adsorbate crowds every other), and wrongly in 3 of the 11 that didn't. It was off by 78 K (16%; +58 K) in 18 lowest reported temperatures of growth, against 47 K for guessing, and by 267 K (50%; +255 K) in 8 of decomposition, or 126 K (24%; +37 K) with graphite, against 86 K. Temperatures outside 50 to 650 °C count as those ends, and without graphite 9 of the 15 precursors didn't decompose below 650 °C. Most of the processes that grew the metal burn the ligands of Ru, Rh or Ir, and none confirms the model's growth from a chloride, or of a silicide or an aluminide. The model also missed our pass mark on published processes for Co, Cu, Ni, Pt, W and four nitrides, with no silicide or aluminide among them. They were listed beforehand, but the model was then changed after runs on closely related cycles, and a few weren't calculated. In rev-vdW-DF2 it grew the metal in 13 of 15 that did (7 if every adsorbate crowds every other, and 4 in RPBE), though two of those were only a Cu precursor's own decomposition. The count stayed at 13 until more of nitrogen's steps were added, which made it 14, but that came after these results had been seen, so the gain is no test. It grew the metal in just 2 of 12 more that had been set aside as poorer tests. It grew a conducting nitride in 2 of 10 that did, and only from 450 °C. Of 28 that gave an oxide, another nitride or nothing, it wrongly grew the conductor in 11 (4 with that crowding), and nothing in 14. With O₂ or O₃ as the only co-reactant, all 12 processes of Co, Cu, Ni and W really gave oxides, but it gave the metal in 7. It was off by a mean 122 K (23% of the absolute temperature; +89 K with its sign) in 11 lowest reported temperatures of growth, most of all on the nitrides, against 79 K for guessing their median. In 11 temperatures of decomposition, many only bounds and none on Cu or Ni, it was off by 264 K (51%; +264 K), or 135 K (26%; +84 K) with graphite, against 66 K. Those figures count as 650 °C the 2 that didn't grow below that, and the 7 that didn't decompose (1 with graphite)."], "members": [{"member": "Rh(100)", "note": "Perhaps lower in rev-vdW-DF2, r²SCAN+rVV10, optB88-vdW and RPBE. As the precursor lands, a ligand already lets go of much of its hold on the metal, so its binding includes that, and its first barriers aren't those of the whole molecule. Whether a search finds such a form is partly chance, and can make similar precursors' binding differ by over 2 eV. The precursor's carbon has no sink in the model's main runs, so any that stays shuts the face, and limits the growth by assumption. A lack of deposition by the precursor alone, or a window's upper end, is therefore no sign that it's stable. In the other limit, if its carbon can also become graphite with no barrier, which may be too easy, the precursor alone first goes on depositing at 200 °C in rev-vdW-DF2. Only bare C atoms and chains become graphite, so any other fragments can jam the face, and delay that by over 100 K. Near or below the simulated amounts of C*, DFT's layers rebuild the face or react, so their saturation is unsure, and a real face may go on reacting.", "rev-vdW-DF2": 323.0, "r²SCAN+rVV10": 323.0, "optB88-vdW": 323.0, "RPBE": 323.0}, {"member": "Rh(111)", "note": "Perhaps lower in rev-vdW-DF2, r²SCAN+rVV10, optB88-vdW and RPBE. As the precursor lands, a ligand already lets go of much of its hold on the metal, so its binding includes that, and its first barriers aren't those of the whole molecule. Whether a search finds such a form is partly chance, and can make similar precursors' binding differ by over 2 eV. The precursor's carbon has no sink in the model's main runs, so any that stays shuts the face, and limits the growth by assumption. A lack of deposition by the precursor alone, or a window's upper end, is therefore no sign that it's stable. In the other limit, if its carbon can also become graphite with no barrier, which may be too easy, the precursor alone first goes on depositing at 175 °C in rev-vdW-DF2. Only bare C atoms and chains become graphite, so any other fragments can jam the face, and delay that by over 100 K.", "rev-vdW-DF2": 323.0, "r²SCAN+rVV10": 323.0, "optB88-vdW": 323.0, "RPBE": 323.0}, {"member": "Rh(211)", "note": "Perhaps lower in rev-vdW-DF2, r²SCAN+rVV10, optB88-vdW and RPBE. In the model all sites are alike, and each fragment and top has the best place that was found, so on this face every site can act as the step's edge, and the terraces have no paths of their own. As the precursor lands, a ligand already lets go of much of its hold on the metal, so its binding includes that, and its first barriers aren't those of the whole molecule. Whether a search finds such a form is partly chance, and can make similar precursors' binding differ by over 2 eV. The precursor's carbon has no sink in the model's main runs, so any that stays shuts the face, and limits the growth by assumption. A lack of deposition by the precursor alone, or a window's upper end, is therefore no sign that it's stable. In the other limit, if its carbon can also become graphite with no barrier, which may be too easy, the precursor alone first goes on depositing at 225 °C in rev-vdW-DF2. Only bare C atoms and chains become graphite, so any other fragments can jam the face, and delay that by over 100 K.", "rev-vdW-DF2": 323.0, "r²SCAN+rVV10": 323.0, "optB88-vdW": 323.0, "RPBE": 323.0}], "agreement": {"margin": 25.0, "all methods but RPBE": {"on_each_member's_sign": {"agree": 3, "disagree": 0}, "on_each_pair's_order": {"agree": 0, "disagree": 0, "too_close_to_tell": 3}}, "all methods": {"on_each_member's_sign": {"agree": 3, "disagree": 0}, "on_each_pair's_order": {"agree": 0, "disagree": 0, "too_close_to_tell": 3}}, "r²SCAN+rVV10 against rev-vdW-DF2": {"on_each_member's_sign": {"agree": 3, "disagree": 0}, "on_each_pair's_order": {"agree": 0, "disagree": 0, "too_close_to_tell": 3}, "mean_difference": 0.0, "mean_absolute_difference_as_percent_of_the_mean_size": 0.0, "mean_absolute_difference_in_changes_between_members_as_percent_of_their_mean_size": null}, "optB88-vdW against rev-vdW-DF2": {"on_each_member's_sign": {"agree": 3, "disagree": 0}, "on_each_pair's_order": {"agree": 0, "disagree": 0, "too_close_to_tell": 3}, "mean_difference": 0.0, "mean_absolute_difference_as_percent_of_the_mean_size": 0.0, "mean_absolute_difference_in_changes_between_members_as_percent_of_their_mean_size": null}, "RPBE against rev-vdW-DF2": {"on_each_member's_sign": {"agree": 3, "disagree": 0}, "on_each_pair's_order": {"agree": 0, "disagree": 0, "too_close_to_tell": 3}, "mean_difference": 0.0, "mean_absolute_difference_as_percent_of_the_mean_size": 0.0, "mean_absolute_difference_in_changes_between_members_as_percent_of_their_mean_size": null}}}, {"quantity": "the lowest temperature at which the precursor by itself goes on depositing if its carbon can also become graphite with no barrier, in K", "methods_and_checks": ["Our own mean-field simulations of thermal ALD on one face of the film, every 25 °C from 50 to 650 °C, with rate constants from plane-wave DFT: rev-vdW-DF2's structures and vibrations, and each functional's single points. Doses are 10 Pa of the precursor for 2 s and 100 Pa of each co-reactant for 10 s. optB88-vdW is close kin to rev-vdW-DF2, and RPBE has no dispersion, which can give a molecule a false barrier to landing. The model has only the film's own surface and buries free carbon only where a quantity says so, so it can miss the decomposition that ends a real window. It assumes that by-products never return, so that an uphill cycle can run, that a dose of Si or B limits itself, and that just one layer of a compound film can react in a cycle, and mixes freely. It also assumes that H and a co-reactant's own species don't crowd the precursor's, though in DFT's layers they do. Many windows rest on that, so a note gives rev-vdW-DF2's value with shared crowding where it differs. Each cycle has its own list of steps, whose choice can change a carbon-bearing precursor's growth hundreds of times, and decide whether there is any. A full layer can jam, since a step's products need their whole size in it, which can give a false lack of growth. Growth can be very sensitive to those sizes: making one residue 7% smaller cut one cycle's a hundredfold, and giving fragments that differ only in H their own sizes, in place of one, moved some onsets by over 200 K, in several functionals alike. Growth counts as the film's where it's near its composition, the precursor doesn't go on depositing with its residues, and no one foreign solid stays favoured, with over one atom a nm² of its foreign elements on the face, through all the doses (in unlimited growth, the precursor's) of the last cycle, or of most of the last ones where they swing. One usually is after some dose, so a real film may be impure. Growth doesn't count as self-limited where a longer dose of the precursor, or of a co-reactant with Al or Zn, was found to raise the deposit steeply, to several layers. All four functionals put every checked deposition from a halide, a carbonyl or RuO4 too far uphill, by about half of its enthalpy's mean size, so a lack of growth, or etching, may be false even where they agree. This model missed our pass mark against published processes (70% of each outcome right, and temperatures within 50 K, better than guessing their median and 75% in order). So did an earlier version, whose cases guided its changes. It ran at its own doses, on flat faces, and is fitted to no case, but wasn't built blind to any. Growth counted, self-limited or not, at any temperature that the paper tried, unless one foreign solid stayed favoured. The figures are rev-vdW-DF2's. Its new cases are too few for a pass. Of 6 processes that grew the metal, it grew it in 3, but all of those are just old cases with one more dose. In 6 that grew an oxide or a nitride, it grew no metal, but nothing else either. For 7 precursors, its temperatures of decomposition were a mean 219 K from the published ones (42% of the absolute temperature; +162 K with its sign), or 120 K (23%; +40 K) if their carbon can become graphite, against 85 K for guessing their median. Many of the published ones are only upper bounds, and one is disputed. On the old cases, which are no test of the changes, it grew the metal in 19 of the 24 that did (RPBE in 4, and rev-vdW-DF2 in 2 if every adsorbate crowds every other), and wrongly in 3 of the 11 that didn't. It was off by 78 K (16%; +58 K) in 18 lowest reported temperatures of growth, against 47 K for guessing, and by 267 K (50%; +255 K) in 8 of decomposition, or 126 K (24%; +37 K) with graphite, against 86 K. Temperatures outside 50 to 650 °C count as those ends, and without graphite 9 of the 15 precursors didn't decompose below 650 °C. Most of the processes that grew the metal burn the ligands of Ru, Rh or Ir, and none confirms the model's growth from a chloride, or of a silicide or an aluminide. The model also missed our pass mark on published processes for Co, Cu, Ni, Pt, W and four nitrides, with no silicide or aluminide among them. They were listed beforehand, but the model was then changed after runs on closely related cycles, and a few weren't calculated. In rev-vdW-DF2 it grew the metal in 13 of 15 that did (7 if every adsorbate crowds every other, and 4 in RPBE), though two of those were only a Cu precursor's own decomposition. The count stayed at 13 until more of nitrogen's steps were added, which made it 14, but that came after these results had been seen, so the gain is no test. It grew the metal in just 2 of 12 more that had been set aside as poorer tests. It grew a conducting nitride in 2 of 10 that did, and only from 450 °C. Of 28 that gave an oxide, another nitride or nothing, it wrongly grew the conductor in 11 (4 with that crowding), and nothing in 14. With O₂ or O₃ as the only co-reactant, all 12 processes of Co, Cu, Ni and W really gave oxides, but it gave the metal in 7. It was off by a mean 122 K (23% of the absolute temperature; +89 K with its sign) in 11 lowest reported temperatures of growth, most of all on the nitrides, against 79 K for guessing their median. In 11 temperatures of decomposition, many only bounds and none on Cu or Ni, it was off by 264 K (51%; +264 K), or 135 K (26%; +84 K) with graphite, against 66 K. Those figures count as 650 °C the 2 that didn't grow below that, and the 7 that didn't decompose (1 with graphite)."], "members": [{"member": "Rh(100)", "note": "With shared crowding, 498 K. As the precursor lands, a ligand already lets go of much of its hold on the metal, so its binding includes that, and its first barriers aren't those of the whole molecule. Whether a search finds such a form is partly chance, and can make similar precursors' binding differ by over 2 eV. The precursor's carbon has no sink in the model's main runs, so any that stays shuts the face, and limits the growth by assumption. A lack of deposition by the precursor alone, or a window's upper end, is therefore no sign that it's stable. In the other limit, if its carbon can also become graphite with no barrier, which may be too easy, the precursor alone first goes on depositing at 200 °C in rev-vdW-DF2. Only bare C atoms and chains become graphite, so any other fragments can jam the face, and delay that by over 100 K. Near or below the simulated amounts of C*, DFT's layers rebuild the face or react, so their saturation is unsure, and a real face may go on reacting.", "rev-vdW-DF2": 473.0, "r²SCAN+rVV10": 473.0, "optB88-vdW": 473.0, "RPBE": 473.0}, {"member": "Rh(111)", "note": "As the precursor lands, a ligand already lets go of much of its hold on the metal, so its binding includes that, and its first barriers aren't those of the whole molecule. Whether a search finds such a form is partly chance, and can make similar precursors' binding differ by over 2 eV. The precursor's carbon has no sink in the model's main runs, so any that stays shuts the face, and limits the growth by assumption. A lack of deposition by the precursor alone, or a window's upper end, is therefore no sign that it's stable. In the other limit, if its carbon can also become graphite with no barrier, which may be too easy, the precursor alone first goes on depositing at 175 °C in rev-vdW-DF2. Only bare C atoms and chains become graphite, so any other fragments can jam the face, and delay that by over 100 K.", "rev-vdW-DF2": 448.0, "r²SCAN+rVV10": 473.0, "optB88-vdW": 448.0, "RPBE": 423.0}, {"member": "Rh(211)", "note": "In the model all sites are alike, and each fragment and top has the best place that was found, so on this face every site can act as the step's edge, and the terraces have no paths of their own. As the precursor lands, a ligand already lets go of much of its hold on the metal, so its binding includes that, and its first barriers aren't those of the whole molecule. Whether a search finds such a form is partly chance, and can make similar precursors' binding differ by over 2 eV. The precursor's carbon has no sink in the model's main runs, so any that stays shuts the face, and limits the growth by assumption. A lack of deposition by the precursor alone, or a window's upper end, is therefore no sign that it's stable. In the other limit, if its carbon can also become graphite with no barrier, which may be too easy, the precursor alone first goes on depositing at 225 °C in rev-vdW-DF2. Only bare C atoms and chains become graphite, so any other fragments can jam the face, and delay that by over 100 K.", "rev-vdW-DF2": 498.0, "r²SCAN+rVV10": 498.0, "optB88-vdW": 523.0, "RPBE": 473.0}], "agreement": {"margin": 25.0, "all methods but RPBE": {"on_each_member's_sign": {"agree": 3, "disagree": 0}, "on_each_pair's_order": {"agree": 0, "disagree": 0, "too_close_to_tell": 3}}, "all methods": {"on_each_member's_sign": {"agree": 3, "disagree": 0}, "on_each_pair's_order": {"agree": 0, "disagree": 0, "too_close_to_tell": 3}}, "r²SCAN+rVV10 against rev-vdW-DF2": {"on_each_member's_sign": {"agree": 3, "disagree": 0}, "on_each_pair's_order": {"agree": 0, "disagree": 0, "too_close_to_tell": 3}, "mean_difference": 8.33, "mean_absolute_difference_as_percent_of_the_mean_size": 1.8, "mean_absolute_difference_in_changes_between_members_as_percent_of_their_mean_size": 50.0}, "optB88-vdW against rev-vdW-DF2": {"on_each_member's_sign": {"agree": 3, "disagree": 0}, "on_each_pair's_order": {"agree": 1, "disagree": 0, "too_close_to_tell": 2}, "mean_difference": 8.33, "mean_absolute_difference_as_percent_of_the_mean_size": 1.8, "mean_absolute_difference_in_changes_between_members_as_percent_of_their_mean_size": 50.0}, "RPBE against rev-vdW-DF2": {"on_each_member's_sign": {"agree": 3, "disagree": 0}, "on_each_pair's_order": {"agree": 1, "disagree": 0, "too_close_to_tell": 2}, "mean_difference": -16.7, "mean_absolute_difference_as_percent_of_the_mean_size": 3.5, "mean_absolute_difference_in_changes_between_members_as_percent_of_their_mean_size": 50.0}}}, {"quantity": "the width of the film's window of self-limited growth up to 400 °C, in K (25 for each temperature in it)", "methods_and_checks": ["Our own mean-field simulations of thermal ALD on one face of the film, every 25 °C from 50 to 650 °C, with rate constants from plane-wave DFT: rev-vdW-DF2's structures and vibrations, and each functional's single points. Doses are 10 Pa of the precursor for 2 s and 100 Pa of each co-reactant for 10 s. optB88-vdW is close kin to rev-vdW-DF2, and RPBE has no dispersion, which can give a molecule a false barrier to landing. The model has only the film's own surface and buries free carbon only where a quantity says so, so it can miss the decomposition that ends a real window. It assumes that by-products never return, so that an uphill cycle can run, that a dose of Si or B limits itself, and that just one layer of a compound film can react in a cycle, and mixes freely. It also assumes that H and a co-reactant's own species don't crowd the precursor's, though in DFT's layers they do. Many windows rest on that, so a note gives rev-vdW-DF2's value with shared crowding where it differs. Each cycle has its own list of steps, whose choice can change a carbon-bearing precursor's growth hundreds of times, and decide whether there is any. A full layer can jam, since a step's products need their whole size in it, which can give a false lack of growth. Growth can be very sensitive to those sizes: making one residue 7% smaller cut one cycle's a hundredfold, and giving fragments that differ only in H their own sizes, in place of one, moved some onsets by over 200 K, in several functionals alike. Growth counts as the film's where it's near its composition, the precursor doesn't go on depositing with its residues, and no one foreign solid stays favoured, with over one atom a nm² of its foreign elements on the face, through all the doses (in unlimited growth, the precursor's) of the last cycle, or of most of the last ones where they swing. One usually is after some dose, so a real film may be impure. Growth doesn't count as self-limited where a longer dose of the precursor, or of a co-reactant with Al or Zn, was found to raise the deposit steeply, to several layers. All four functionals put every checked deposition from a halide, a carbonyl or RuO4 too far uphill, by about half of its enthalpy's mean size, so a lack of growth, or etching, may be false even where they agree. This model missed our pass mark against published processes (70% of each outcome right, and temperatures within 50 K, better than guessing their median and 75% in order). So did an earlier version, whose cases guided its changes. It ran at its own doses, on flat faces, and is fitted to no case, but wasn't built blind to any. Growth counted, self-limited or not, at any temperature that the paper tried, unless one foreign solid stayed favoured. The figures are rev-vdW-DF2's. Its new cases are too few for a pass. Of 6 processes that grew the metal, it grew it in 3, but all of those are just old cases with one more dose. In 6 that grew an oxide or a nitride, it grew no metal, but nothing else either. For 7 precursors, its temperatures of decomposition were a mean 219 K from the published ones (42% of the absolute temperature; +162 K with its sign), or 120 K (23%; +40 K) if their carbon can become graphite, against 85 K for guessing their median. Many of the published ones are only upper bounds, and one is disputed. On the old cases, which are no test of the changes, it grew the metal in 19 of the 24 that did (RPBE in 4, and rev-vdW-DF2 in 2 if every adsorbate crowds every other), and wrongly in 3 of the 11 that didn't. It was off by 78 K (16%; +58 K) in 18 lowest reported temperatures of growth, against 47 K for guessing, and by 267 K (50%; +255 K) in 8 of decomposition, or 126 K (24%; +37 K) with graphite, against 86 K. Temperatures outside 50 to 650 °C count as those ends, and without graphite 9 of the 15 precursors didn't decompose below 650 °C. Most of the processes that grew the metal burn the ligands of Ru, Rh or Ir, and none confirms the model's growth from a chloride, or of a silicide or an aluminide. The model also missed our pass mark on published processes for Co, Cu, Ni, Pt, W and four nitrides, with no silicide or aluminide among them. They were listed beforehand, but the model was then changed after runs on closely related cycles, and a few weren't calculated. In rev-vdW-DF2 it grew the metal in 13 of 15 that did (7 if every adsorbate crowds every other, and 4 in RPBE), though two of those were only a Cu precursor's own decomposition. The count stayed at 13 until more of nitrogen's steps were added, which made it 14, but that came after these results had been seen, so the gain is no test. It grew the metal in just 2 of 12 more that had been set aside as poorer tests. It grew a conducting nitride in 2 of 10 that did, and only from 450 °C. Of 28 that gave an oxide, another nitride or nothing, it wrongly grew the conductor in 11 (4 with that crowding), and nothing in 14. With O₂ or O₃ as the only co-reactant, all 12 processes of Co, Cu, Ni and W really gave oxides, but it gave the metal in 7. It was off by a mean 122 K (23% of the absolute temperature; +89 K with its sign) in 11 lowest reported temperatures of growth, most of all on the nitrides, against 79 K for guessing their median. In 11 temperatures of decomposition, many only bounds and none on Cu or Ni, it was off by 264 K (51%; +264 K), or 135 K (26%; +84 K) with graphite, against 66 K. Those figures count as 650 °C the 2 that didn't grow below that, and the 7 that didn't decompose (1 with graphite)."], "members": [{"member": "Rh(100)", "note": "With shared crowding, 0 K. The precursor's own deposition leaves 0 K of rev-vdW-DF2's window if its carbon can also become graphite with no barrier. At 325 °C rev-vdW-DF2 favours solid C after Rh(CH2CHCH2)3, by 0.73 eV an atom. The model keeps such atoms on top, for another dose to remove, so a real film may be less pure, or that solid. As the precursor lands, a ligand already lets go of much of its hold on the metal, so its binding includes that, and its first barriers aren't those of the whole molecule. Whether a search finds such a form is partly chance, and can make similar precursors' binding differ by over 2 eV. The precursor's carbon has no sink in the model's main runs, so any that stays shuts the face, and limits the growth by assumption. A lack of deposition by the precursor alone, or a window's upper end, is therefore no sign that it's stable. In the other limit, if its carbon can also become graphite with no barrier, which may be too easy, the precursor alone first goes on depositing at 200 °C in rev-vdW-DF2. Only bare C atoms and chains become graphite, so any other fragments can jam the face, and delay that by over 100 K. Near or below the simulated amounts of C* and O*, DFT's layers rebuild the face or react, so their saturation is unsure, and a real face may go on reacting.", "rev-vdW-DF2": 200.0, "r²SCAN+rVV10": 150.0, "optB88-vdW": 200.0, "RPBE": 125.0}, {"member": "Rh(111)", "note": "With shared crowding, 0 K. The precursor's own deposition leaves 0 K of rev-vdW-DF2's window if its carbon can also become graphite with no barrier. At 350 °C rev-vdW-DF2 favours solid C after Rh(CH2CHCH2)3, by 1.14 eV an atom. The model keeps such atoms on top, for another dose to remove, so a real film may be less pure, or that solid. As the precursor lands, a ligand already lets go of much of its hold on the metal, so its binding includes that, and its first barriers aren't those of the whole molecule. Whether a search finds such a form is partly chance, and can make similar precursors' binding differ by over 2 eV. The precursor's carbon has no sink in the model's main runs, so any that stays shuts the face, and limits the growth by assumption. A lack of deposition by the precursor alone, or a window's upper end, is therefore no sign that it's stable. In the other limit, if its carbon can also become graphite with no barrier, which may be too easy, the precursor alone first goes on depositing at 175 °C in rev-vdW-DF2. Only bare C atoms and chains become graphite, so any other fragments can jam the face, and delay that by over 100 K. Growth counts as self-limited at 625 to 650 °C in RPBE, though it's unlimited at a lower temperature. Only thresholds tell the two apart, so it may still rise in step with the dose.", "rev-vdW-DF2": 125.0, "r²SCAN+rVV10": 100.0, "optB88-vdW": 50.0, "RPBE": 0.0}, {"member": "Rh(211)", "note": "With shared crowding, 0 K. The precursor's own deposition leaves 25 K of rev-vdW-DF2's window if its carbon can also become graphite with no barrier. At 325 °C rev-vdW-DF2 favours solid C after Rh(CH2CHCH2)3, by 1.10 eV an atom. The model keeps such atoms on top, for another dose to remove, so a real film may be less pure, or that solid. In the model all sites are alike, and each fragment and top has the best place that was found, so on this face every site can act as the step's edge, and the terraces have no paths of their own. As the precursor lands, a ligand already lets go of much of its hold on the metal, so its binding includes that, and its first barriers aren't those of the whole molecule. Whether a search finds such a form is partly chance, and can make similar precursors' binding differ by over 2 eV. The precursor's carbon has no sink in the model's main runs, so any that stays shuts the face, and limits the growth by assumption. A lack of deposition by the precursor alone, or a window's upper end, is therefore no sign that it's stable. In the other limit, if its carbon can also become graphite with no barrier, which may be too easy, the precursor alone first goes on depositing at 225 °C in rev-vdW-DF2. Only bare C atoms and chains become graphite, so any other fragments can jam the face, and delay that by over 100 K. At 250 °C in RPBE the cycles don't settle, but swing, and their mean is given. Such swings need the model's uniform layer, and may not be real.", "rev-vdW-DF2": 200.0, "r²SCAN+rVV10": 200.0, "optB88-vdW": 175.0, "RPBE": 175.0}], "agreement": {"margin": 25.0, "all methods but RPBE": {"on_each_member's_sign": {"agree": 3, "disagree": 0}, "on_each_pair's_order": {"agree": 2, "disagree": 0, "too_close_to_tell": 1}}, "all methods": {"on_each_member's_sign": {"agree": 2, "disagree": 0, "too_close_to_tell": 1}, "on_each_pair's_order": {"agree": 2, "disagree": 0, "too_close_to_tell": 1}}, "r²SCAN+rVV10 against rev-vdW-DF2": {"on_each_member's_sign": {"agree": 3, "disagree": 0}, "on_each_pair's_order": {"agree": 2, "disagree": 0, "too_close_to_tell": 1}, "mean_difference": -25.0, "mean_absolute_difference_as_percent_of_the_mean_size": 14.3, "mean_absolute_difference_in_changes_between_members_as_percent_of_their_mean_size": 66.7}, "optB88-vdW against rev-vdW-DF2": {"on_each_member's_sign": {"agree": 3, "disagree": 0}, "on_each_pair's_order": {"agree": 2, "disagree": 0, "too_close_to_tell": 1}, "mean_difference": -33.3, "mean_absolute_difference_as_percent_of_the_mean_size": 19.0, "mean_absolute_difference_in_changes_between_members_as_percent_of_their_mean_size": 100.0}, "RPBE against rev-vdW-DF2": {"on_each_member's_sign": {"agree": 2, "disagree": 0, "too_close_to_tell": 1}, "on_each_pair's_order": {"agree": 2, "disagree": 0, "too_close_to_tell": 1}, "mean_difference": -75.0, "mean_absolute_difference_as_percent_of_the_mean_size": 42.9, "mean_absolute_difference_in_changes_between_members_as_percent_of_their_mean_size": 133.3}}}]}